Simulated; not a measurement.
{"material": "F-43m CdS(110) on I-42d ZnCN₂(110)", "family": "junctions of semiconductors and insulators", "design": {"substrate": "ZnCN2", "film": "CdS F-43m", "fit": 1}, "method": "One abrupt interface between two stoichiometric slabs in vacuum, at 0 K, with the film strained to the substrate. Indices are on the axes of each space group's standard setting. Each crystal was relaxed beforehand in r²SCAN+rVV10 in VASP. The learned potential PET-MAD ranked its faces and endings, and with D3 chose the arrangement, and but for magnetic metals and some other magnets set the film's thinning and inner displacements and each slab's far face, which DFT holds as they are. r²SCAN+rVV10 in our DFT code (PAW, 480 eV, dipole correction) relaxed up to 6 Å on each side of the interface, and the same atoms of each slab alone, for up to three pairs of endings. The values are those of the pair with the highest work of separation less the cost of its two cuts, which is the potential's less what the bare slabs gain in DFT. Band edges are those of the unstrained bulk crystals in HSE06, plus any spin–orbit shift from r²SCAN in VASP, lined up by the atoms' potentials in each slab's middle, and followed to the interface along any field there.", "check_against_measurements": {"summary": "The valence offsets were compared with published measurements on 103 pairs, whatever face was measured, and the conduction offsets on 40, many of them derived from measured gaps. They were 0.91 and 0.93 eV off (root mean square). Half of the valence offsets were within 0.38 eV, but 19 missed by over 1 eV, and the worst by 3.9 eV. Sorted afterwards, those with a face that is said to be made neutral by a partly filled plane, or with a warning of a field, did no better than predicting no change, and those with a gap of over 6 eV were about 1.2 eV off. The work and the dipole are unchecked. About a fifth of the library was added after this comparison: most of its magnets, ordered alloys and semimetals, every crystal of over 24 atoms, and those with Pr, Nd or a noble gas.", "properties": {"valence offset": {"bar": "missed, with a mean error in a change of 0.92 eV, against a bar of 0.35 and 1.76 for predicting no change", "least_change_taken_as_resolved": "0.95 eV"}, "conduction offset": {"bar": "missed, with a mean error in a change of 0.70 eV, against a bar of 0.35 and 1.42 for predicting no change", "least_change_taken_as_resolved": "0.95 eV"}}}, "known_limit": "Our DFT code often warns that a k-mesh, which is shifted off Γ, lacks the crystal's symmetry. For 107 bulk crystals with that warning, the HSE06 gaps were within 0.1 eV of VASP's. Its effect on the slabs is untested.", "warnings": ["Nothing tests how far the two crystals would react in time, or whether this interface could be grown. Other faces, endings or oxygen contents can give very different values."], "substrate": {"formula": "ZnCN2", "space_group": "I-42d", "lattice_lengths_A": [8.693, 8.693, 5.449], "face": "(110)", "cells_in_the_ending": 1, "outer_planes_before_relaxing": "N, ZnC at 0.5 Å, N₂ at 0.8 Å, ZnC at 1.1 Å", "on_the_relaxed_bare_face": "each element's outermost atom lies at a depth of 0.0 Å for N, 0.3 Å for C and 0.9 Å for Zn", "hse06_gap_eV": 4.92, "r2scan_rvv10_gap_without_spin_orbit_coupling_eV": 3.79, "spin_orbit_coupling_included": true, "bare_ionisation_energy_eV": 7.4, "bare_electron_affinity_eV": 2.48}, "film": {"formula": "CdS", "space_group": "F-43m", "lattice_lengths_A": [5.862, 5.862, 5.862], "face": "(110)", "cells_in_the_ending": 1, "outer_planes_before_relaxing": "CdS, CdS at 2.1 Å", "on_the_relaxed_bare_face": "each element's outermost atom lies at a depth of 0.0 Å for S and 0.7 Å for Cd", "note": "The lattice lengths are the unstrained crystal's, and the bare levels the strained film's.", "hse06_gap_eV": 2.11, "r2scan_rvv10_gap_without_spin_orbit_coupling_eV": 1.5, "spin_orbit_coupling_included": true, "bare_ionisation_energy_eV": 6.73, "bare_electron_affinity_eV": 4.62}, "fit": "4 cells of CdS(110) on 3 of ZnCN₂(110), with [1-1-1] along [1-13], in 100.5 Å² and 232 atoms; the film is strained by +4.9% and −1.4% in the plane and −2.4% along its normal", "values": {"valence_offset_eV": 0.16, "conduction_offset_eV": -2.65, "work_of_separation_J_per_m2": 0.65, "shortest_distance_across_A": 2.29, "interface_dipole_eV": -0.51, "alignment": "straddling (type I), with the lower conduction edge in CdS and the higher valence edge in CdS"}, "standard_errors": {}, "definitions": {"valence_offset_eV": "The film's valence edge less the substrate's.", "conduction_offset_eV": "The film's conduction edge less the substrate's.", "work_of_separation_J_per_m2": "The energy to part the interface into two relaxed slabs, with the film still strained.", "shortest_distance_across_A": "The shortest distance between an atom of the substrate and one of the film.", "interface_dipole_eV": "How far joining raises the film's levels against the substrate's, from where a common vacuum level puts them."}, "search": ["the learned potential PET-MAD, with D3's dispersion, relaxed 32 placings, and has a work of separation of 0.60 J/m² for this one", "ZnCN₂ ends, before relaxing and in one cell of its face, in N, ZnC at 0.5 Å, N₂ at 0.8 Å, ZnC at 1.1 Å", "CdS ends, before relaxing and in one cell of its face, in CdS, CdS at 2.1 Å"], "other_endings": [], "bonding": "shortest distance across 2.29 Å (Cd–N, the film's atom first); contacts within 1.17 times their covalent radii and 0.7 Å of both atoms' shortest: Cd–N 2.0 per nm² at 2.29–2.32 Å, S–Zn 3.0 per nm² at 2.36–2.57 Å, Cd–Zn 1.0 per nm² at 3.09 Å", "structure": {"cell_A": [[8.174, 6.147, 0.0], [-8.174, 6.147, 0.0], [0.0, 0.0, 53.76]], "symbols": "N C Zn N N Zn C N N C Zn N N Zn C N N C Zn N N Zn C N N C Zn N N Zn C N N C Zn N N Zn C N N C Zn N N Zn C N N C Zn N N Zn C N N C Zn N N Zn C N N C Zn N N Zn C N N C Zn N N Zn C N N C Zn N N Zn C N N C Zn N N Zn C N N C Zn N N Zn C N N C Zn N N Zn C N N C Zn N N Zn C N N C Zn N N Zn C N N C Zn N N Zn C N N C Zn N N Zn C N Cd S Cd S Cd S Cd S Cd S Cd S Cd S Cd S Cd S Cd S Cd S Cd S Cd S Cd S Cd S Cd S Cd S Cd S Cd S Cd S Cd S Cd S Cd S Cd S Cd S Cd S Cd S Cd S Cd S Cd S Cd S Cd S Cd S Cd S Cd S Cd S Cd S Cd S Cd S Cd S Cd S Cd S Cd S Cd S", "substrate_atoms": 144, "positions_from_the_learned_potential_A": [[0.98, 7.58, 7.4], [2.07, 7.97, 7.63], [-4.85, 4.11, 8.22], [3.23, 8.4, 7.84], [-6.38, 5.27, 8.16], [-0.68, 7.3, 8.28], [0.67, 11.08, 8.51], [-0.44, 10.82, 8.95], [-0.48, 7.56, 10.33], [0.64, 7.28, 10.73], [-3.4, 4.97, 10.93], [1.76, 6.94, 11.08], [-5.02, 3.85, 11.18], [3.39, 7.99, 11.42], [2.05, 10.37, 11.54], [0.94, 10.69, 11.94], [-1.8, 7.76, 13.41], [-0.68, 8.1, 13.79], [0.68, 10.48, 13.93], [0.43, 8.48, 14.13], [-3.65, 5.41, 14.28], [2.04, 7.4, 14.49], [-4.77, 5.02, 14.62], [-5.88, 4.69, 15.0], [2.29, 7.61, 16.48], [-2.04, 7.27, 16.87], [-6.13, 4.89, 17.0], [-0.93, 6.89, 17.2], [0.43, 9.96, 17.36], [0.68, 7.96, 17.56], [-0.68, 10.35, 17.69], [-4.52, 4.53, 18.08], [0.95, 7.76, 19.53], [2.07, 8.07, 19.91], [-4.8, 4.3, 20.06], [3.18, 8.44, 20.23], [-6.41, 5.36, 20.49], [-0.68, 7.38, 20.58], [0.66, 11.11, 20.81], [-0.45, 10.74, 21.19], [-0.36, 7.65, 22.53], [0.76, 7.36, 22.91], [-3.35, 4.98, 23.01], [1.88, 6.99, 23.24], [-4.95, 3.89, 23.31], [3.51, 8.03, 23.64], [2.12, 10.38, 23.7], [1.02, 10.63, 24.17], [-4.47, 7.58, 7.4], [-3.38, 7.97, 7.63], [-2.12, 10.26, 8.22], [-2.22, 8.4, 7.84], [4.52, 5.27, 8.16], [-6.13, 7.3, 8.28], [3.39, 4.94, 8.51], [2.29, 4.68, 8.95], [-5.93, 7.56, 10.33], [-4.81, 7.28, 10.73], [-0.68, 11.12, 10.93], [-3.69, 6.94, 11.08], [-2.3, 9.99, 11.18], [-2.06, 7.99, 11.42], [4.77, 4.22, 11.54], [3.67, 4.55, 11.94], [0.93, 1.61, 13.41], [2.04, 1.95, 13.79], [3.41, 4.33, 13.93], [-5.02, 8.48, 14.13], [-0.93, 11.55, 14.28], [-3.41, 7.4, 14.49], [6.13, 5.02, 14.62], [5.02, 4.69, 15.0], [-3.16, 7.61, 16.48], [0.68, 1.13, 16.87], [4.77, 4.89, 17.0], [-6.38, 6.89, 17.2], [3.16, 3.81, 17.36], [-4.77, 7.96, 17.56], [2.04, 4.2, 17.69], [-1.8, 10.68, 18.08], [-4.56, 7.75, 19.58], [-3.43, 8.07, 19.93], [-2.03, 10.43, 20.06], [-2.31, 8.44, 20.24], [4.54, 5.37, 20.42], [-6.13, 7.35, 20.72], [3.41, 5.01, 20.72], [2.29, 4.7, 21.08], [-5.82, 7.59, 22.74], [-4.66, 7.32, 23.03], [-0.65, 11.01, 23.21], [-3.5, 6.98, 23.23], [-2.18, 9.98, 23.95], [-1.87, 7.99, 23.74], [4.81, 4.25, 23.9], [3.68, 4.62, 23.96], [-1.75, 1.43, 7.4], [-0.65, 1.83, 7.63], [0.6, 4.11, 8.22], [0.51, 2.26, 7.84], [-0.93, 5.27, 8.16], [4.77, 7.3, 8.28], [-2.05, 4.94, 8.51], [-3.16, 4.68, 8.95], [4.97, 7.56, 10.33], [6.09, 7.28, 10.73], [2.04, 4.97, 10.93], [-0.97, 0.79, 11.08], [0.43, 3.85, 11.18], [0.66, 1.84, 11.42], [-0.68, 4.22, 11.54], [-1.78, 4.55, 11.94], [3.65, 7.76, 13.41], [4.77, 8.1, 13.79], [-2.04, 4.33, 13.93], [-2.29, 2.33, 14.13], [1.8, 5.41, 14.28], [-0.68, 1.26, 14.49], [0.68, 5.02, 14.62], [-0.43, 4.69, 15.0], [-0.43, 1.46, 16.48], [3.41, 7.27, 16.87], [-0.68, 4.89, 17.0], [4.52, 6.89, 17.2], [-2.29, 3.81, 17.36], [-2.04, 1.82, 17.56], [-3.41, 4.2, 17.69], [0.93, 4.53, 18.08], [-1.76, 1.59, 19.54], [-0.66, 1.91, 19.95], [0.68, 4.28, 20.05], [0.45, 2.29, 20.31], [-0.9, 5.39, 20.38], [4.79, 7.37, 20.59], [-2.03, 5.03, 20.67], [-3.15, 4.71, 21.03], [5.1, 7.61, 22.57], [6.22, 7.26, 22.9], [2.03, 4.98, 23.05], [-0.83, 0.72, 23.15], [0.48, 3.88, 23.55], [0.7, 1.85, 23.75], [-0.68, 4.2, 23.81], [-1.83, 4.44, 24.12], [1.65, 3.01, 45.7], [-0.39, 1.82, 46.36], [-0.4, 0.34, 44.33], [-6.53, 4.98, 44.17], [1.64, 3.41, 42.14], [-0.4, 1.89, 42.23], [-0.4, 0.38, 40.18], [-6.53, 5.01, 40.18], [1.64, 3.46, 38.16], [-0.4, 1.93, 38.16], [-0.4, 0.38, 36.13], [-6.53, 5.01, 36.13], [1.64, 3.46, 34.11], [-0.4, 1.93, 34.11], [-0.4, 0.38, 32.09], [-6.53, 5.01, 32.09], [1.67, 3.43, 30.13], [-0.37, 1.92, 30.05], [-0.31, 0.34, 28.02], [1.64, 11.04, 28.06], [1.81, 3.25, 26.68], [-0.18, 1.9, 26.05], [-2.44, 9.16, 45.7], [-4.48, 7.97, 46.36], [-4.48, 6.49, 44.33], [-2.44, 4.98, 44.17], [-2.44, 9.56, 42.14], [-4.49, 8.04, 42.23], [-4.49, 6.53, 40.18], [-2.45, 5.01, 40.18], [-2.45, 9.6, 38.16], [-4.49, 8.08, 38.16], [-4.49, 6.53, 36.13], [-2.45, 5.01, 36.13], [-2.45, 9.6, 34.11], [-4.49, 8.08, 34.11], [-4.49, 6.53, 32.09], [-2.45, 5.01, 32.09], [-2.47, 9.59, 30.1], [-4.49, 8.04, 30.05], [-4.48, 6.42, 28.01], [-2.45, 4.9, 28.06], [-2.45, 9.41, 26.43], [-4.48, 8.0, 26.11], [-2.44, 3.01, 45.7], [3.69, 7.97, 46.36], [3.69, 6.49, 44.33], [5.73, 4.98, 44.17], [-2.44, 3.41, 42.14], [3.69, 8.04, 42.23], [3.68, 6.53, 40.18], [5.73, 5.01, 40.18], [-2.45, 3.46, 38.16], [3.68, 8.08, 38.16], [3.68, 6.53, 36.13], [5.73, 5.01, 36.13], [-2.45, 3.46, 34.11], [3.68, 8.08, 34.11], [3.68, 6.53, 32.09], [5.73, 5.01, 32.09], [-2.43, 3.41, 30.11], [3.69, 8.05, 30.06], [3.73, 6.62, 27.92], [5.75, 5.08, 28.1], [-2.3, 3.34, 26.08], [3.68, 8.22, 25.98], [1.65, 9.16, 45.7], [-0.39, 7.97, 46.36], [-0.4, 6.49, 44.33], [1.65, 4.98, 44.17], [1.64, 9.56, 42.14], [-0.4, 8.04, 42.23], [-0.4, 6.53, 40.18], [1.64, 5.01, 40.18], [1.64, 9.6, 38.16], [-0.4, 8.08, 38.16], [-0.4, 6.53, 36.13], [1.64, 5.01, 36.13], [1.64, 9.6, 34.11], [-0.4, 8.08, 34.11], [-0.4, 6.53, 32.09], [1.64, 5.01, 32.09], [1.64, 9.55, 30.11], [-0.43, 8.06, 30.04], [-0.5, 6.48, 28.02], [1.67, 5.15, 28.2], [1.36, 9.42, 26.16], [-0.56, 7.83, 25.9]], "relaxed_positions_A": [[0.98, 7.58, 7.4], [2.07, 7.97, 7.63], [-4.85, 4.11, 8.22], [3.23, 8.4, 7.84], [-6.38, 5.27, 8.16], [-0.68, 7.3, 8.28], [0.67, 11.08, 8.51], [-0.44, 10.82, 8.95], [-0.48, 7.56, 10.33], [0.64, 7.28, 10.73], [-3.4, 4.97, 10.93], [1.76, 6.94, 11.08], [-5.02, 3.85, 11.18], [3.39, 7.99, 11.42], [2.05, 10.37, 11.54], [0.94, 10.69, 11.94], [-1.8, 7.76, 13.41], [-0.68, 8.1, 13.79], [0.68, 10.48, 13.93], [0.43, 8.48, 14.13], [-3.65, 5.41, 14.28], [2.04, 7.4, 14.49], [-4.77, 5.02, 14.62], [-5.88, 4.69, 15.0], [2.29, 7.61, 16.48], [-2.04, 7.27, 16.87], [-6.13, 4.89, 17.0], [-0.93, 6.89, 17.2], [0.43, 9.96, 17.36], [0.68, 7.96, 17.56], [-0.68, 10.35, 17.69], [-4.52, 4.53, 18.08], [0.95, 7.75, 19.53], [2.07, 8.07, 19.91], [-4.8, 4.31, 20.06], [3.18, 8.46, 20.24], [-6.41, 5.37, 20.49], [-0.68, 7.4, 20.57], [0.66, 11.11, 20.82], [-0.45, 10.74, 21.2], [-0.36, 7.66, 22.54], [0.76, 7.36, 22.91], [-3.35, 4.97, 23.02], [1.88, 6.99, 23.24], [-4.96, 3.89, 23.3], [3.51, 8.03, 23.63], [2.11, 10.38, 23.71], [1.02, 10.62, 24.21], [-4.47, 7.58, 7.4], [-3.38, 7.97, 7.63], [-2.12, 10.26, 8.22], [-2.22, 8.4, 7.84], [4.52, 5.27, 8.16], [-6.13, 7.3, 8.28], [3.39, 4.94, 8.51], [2.29, 4.68, 8.95], [-5.93, 7.56, 10.33], [-4.81, 7.28, 10.73], [-0.68, 11.12, 10.93], [-3.69, 6.94, 11.08], [-2.3, 9.99, 11.18], [-2.06, 7.99, 11.42], [4.77, 4.22, 11.54], [3.67, 4.55, 11.94], [0.93, 1.61, 13.41], [2.04, 1.95, 13.79], [3.41, 4.33, 13.93], [-5.02, 8.48, 14.13], [-0.93, 11.55, 14.28], [-3.41, 7.4, 14.49], [6.13, 5.02, 14.62], [5.02, 4.69, 15.0], [-3.16, 7.61, 16.48], [0.68, 1.13, 16.87], [4.77, 4.89, 17.0], [-6.38, 6.89, 17.2], [3.16, 3.81, 17.36], [-4.77, 7.96, 17.56], [2.04, 4.2, 17.69], [-1.8, 10.68, 18.08], [-4.55, 7.74, 19.58], [-3.43, 8.07, 19.94], [-2.03, 10.44, 20.07], [-2.31, 8.45, 20.25], [4.54, 5.38, 20.43], [-6.13, 7.36, 20.72], [3.41, 5.01, 20.73], [2.29, 4.7, 21.1], [-5.82, 7.59, 22.75], [-4.66, 7.32, 23.03], [-0.65, 10.99, 23.23], [-3.5, 6.97, 23.23], [-2.18, 9.98, 23.99], [-1.89, 8.0, 23.72], [4.8, 4.26, 23.94], [3.67, 4.63, 24.02], [-1.75, 1.43, 7.4], [-0.65, 1.83, 7.63], [0.6, 4.11, 8.22], [0.51, 2.26, 7.84], [-0.93, 5.27, 8.16], [4.77, 7.3, 8.28], [-2.05, 4.94, 8.51], [-3.16, 4.68, 8.95], [4.97, 7.56, 10.33], [6.09, 7.28, 10.73], [2.04, 4.97, 10.93], [-0.97, 0.79, 11.08], [0.43, 3.85, 11.18], [0.66, 1.84, 11.42], [-0.68, 4.22, 11.54], [-1.78, 4.55, 11.94], [3.65, 7.76, 13.41], [4.77, 8.1, 13.79], [-2.04, 4.33, 13.93], [-2.29, 2.33, 14.13], [1.8, 5.41, 14.28], [-0.68, 1.26, 14.49], [0.68, 5.02, 14.62], [-0.43, 4.69, 15.0], [-0.43, 1.46, 16.48], [3.41, 7.27, 16.87], [-0.68, 4.89, 17.0], [4.52, 6.89, 17.2], [-2.29, 3.81, 17.36], [-2.04, 1.82, 17.56], [-3.41, 4.2, 17.69], [0.93, 4.53, 18.08], [-1.75, 1.58, 19.54], [-0.65, 1.92, 19.96], [0.69, 4.29, 20.05], [0.45, 2.31, 20.33], [-0.9, 5.4, 20.38], [4.79, 7.38, 20.59], [-2.02, 5.03, 20.67], [-3.14, 4.71, 21.04], [5.1, 7.62, 22.57], [6.22, 7.26, 22.9], [2.04, 4.97, 23.08], [-0.83, 0.71, 23.17], [0.48, 3.88, 23.57], [0.69, 1.84, 23.74], [-0.67, 4.21, 23.82], [-1.83, 4.45, 24.14], [1.65, 3.01, 45.71], [-0.39, 1.82, 46.37], [-0.39, 0.34, 44.35], [-6.52, 4.97, 44.19], [1.64, 3.4, 42.15], [-0.4, 1.88, 42.25], [-0.4, 0.38, 40.2], [-6.53, 5.0, 40.2], [1.64, 3.45, 38.18], [-0.4, 1.93, 38.18], [-0.4, 0.38, 36.15], [-6.53, 5.0, 36.15], [1.64, 3.45, 34.13], [-0.4, 1.93, 34.13], [-0.4, 0.38, 32.1], [-6.53, 5.0, 32.1], [1.67, 3.44, 30.12], [-0.37, 1.91, 30.07], [-0.31, 0.35, 28.04], [1.64, 11.05, 28.08], [1.83, 3.28, 26.6], [-0.18, 1.9, 26.06], [-2.44, 9.15, 45.71], [-4.48, 7.96, 46.37], [-4.48, 6.48, 44.35], [-2.44, 4.97, 44.19], [-2.44, 9.55, 42.15], [-4.48, 8.03, 42.25], [-4.49, 6.52, 40.2], [-2.44, 5.0, 40.2], [-2.44, 9.6, 38.18], [-4.49, 8.07, 38.18], [-4.49, 6.52, 36.15], [-2.44, 5.0, 36.15], [-2.44, 9.6, 34.13], [-4.49, 8.07, 34.13], [-4.49, 6.52, 32.1], [-2.44, 5.0, 32.1], [-2.47, 9.6, 30.1], [-4.49, 8.04, 30.07], [-4.49, 6.43, 28.03], [-2.45, 4.9, 28.08], [-2.42, 9.39, 26.43], [-4.46, 7.99, 26.11], [-2.44, 3.01, 45.71], [3.69, 7.96, 46.37], [3.69, 6.48, 44.35], [5.74, 4.97, 44.19], [-2.44, 3.4, 42.15], [3.69, 8.03, 42.25], [3.69, 6.52, 40.2], [5.73, 5.0, 40.2], [-2.44, 3.45, 38.18], [3.69, 8.07, 38.18], [3.69, 6.52, 36.15], [5.73, 5.0, 36.15], [-2.44, 3.45, 34.13], [3.69, 8.07, 34.13], [3.69, 6.52, 32.1], [5.73, 5.0, 32.1], [-2.44, 3.4, 30.12], [3.69, 8.04, 30.07], [3.72, 6.62, 27.92], [5.75, 5.08, 28.09], [-2.29, 3.34, 26.09], [3.68, 8.23, 25.98], [1.65, 9.15, 45.71], [-0.39, 7.96, 46.37], [-0.39, 6.48, 44.35], [1.65, 4.97, 44.19], [1.64, 9.55, 42.15], [-0.4, 8.03, 42.25], [-0.4, 6.52, 40.2], [1.64, 5.0, 40.2], [1.64, 9.6, 38.18], [-0.4, 8.07, 38.18], [-0.4, 6.52, 36.15], [1.64, 5.0, 36.15], [1.64, 9.6, 34.13], [-0.4, 8.07, 34.13], [-0.4, 6.52, 32.1], [1.64, 5.0, 32.1], [1.64, 9.54, 30.12], [-0.43, 8.06, 30.06], [-0.5, 6.48, 28.05], [1.67, 5.14, 28.18], [1.36, 9.42, 26.18], [-0.55, 7.8, 25.91]], "largest_force_eV_per_A": 0.047}, "run_times": ["structure search with the learned potential PET-MAD and D3 (232 atoms): 1,087 s on 16 vCPUs (AMD EPYC).", "r²SCAN+rVV10 potentials and edges of a bulk crystal in our DFT code, 2 runs (2 to 16 atoms): 10 to 13 s each on 16 vCPUs (AMD EPYC, Intel Xeon).", "HSE06 band edges of a bulk crystal in our DFT code, 2 runs (2 to 16 atoms): 7 to 15 s each on 16 vCPUs (AMD EPYC, Intel Xeon).", "r²SCAN+rVV10 relaxation of a slab in our DFT code, 3 runs (88 to 232 atoms): 59 to 360 s each on 16 vCPUs (AMD EPYC, Intel Xeon).", "r²SCAN+rVV10 single point of a slab in our DFT code, 3 runs (88 to 232 atoms): 36 to 207 s each on 16 vCPUs (AMD EPYC)."]}